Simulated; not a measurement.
{"formula": "Y3Al3Ge2", "space_group": "Cmcm", "property": "orbital make-up of the electronic states", "method": {"name": "r²SCAN, with Löwdin's projections of the states", "program": "our DFT code", "known_error": "In our tests on 61 crystals, our DFT code and VASP agreed within 0.05 eV on a centre and 1 point on a share nine times in ten, but another choice of orbitals often changes a share by 10 to 60% of itself, and typically moves a centre by 0.1 eV, or by 0.3 for an early metal's d and 0.7 for a metal's p."}, "notes": ["Our DFT code projects the states on free atoms' orbitals, made orthogonal by Löwdin's method, and our own script averages over energy, so counts and shares are approximate.", "A shell's centre is the mean energy of the middle 80% of its filled states, over all its element's atoms, and its marks are the means around their 10% and 90% points. Its count includes its share of the bonds, so a formally empty shell has one too.", "Energies are from the Fermi level, and states are counted down to −17 eV. A shell may have gaps between its marks, so its centre is a mean and needn't be a level. Weight in a distant band can pull a mark far out, and the centre too.", "Densities of states are of both spins, and are converged to about 5%, except beside narrow peaks and in dips. Those at the Fermi level are averaged over about 0.1 eV, so beside a steep edge they take in its tail.", "The rest of the states lies in shells that aren't named, such as most elements' outer s, or in no orbital, as between the atoms. Most metals' empty p shells aren't projected on, so their neighbours' counts and shares take in part of that weight.", "The d shell of Y is wide enough to take in part of the neighbours' states, so its weight in the filled states and at the Fermi level can be too high."], "structure": {"cell": {"a": 4.068, "b": 11.1, "c": 15.602}, "sites": [["Y", "4c", 0, 0.0816, 0.25], ["Y", "8f", 0, 0.3641, 0.0937], ["Al", "4c", 0, 0.8126, 0.25], ["Al", "8f", 0, 0.074, 0.0573], ["Ge", "8f", 0, 0.3386, 0.6213]], "relaxed_in": "r²SCAN", "starting_structure": "a guess, made by putting other elements into a known structure and scaling its cell"}, "values": {"filled_shells": {"Y 4d": {"electrons_per_atom": 2.2, "centre_eV": -2.09, "lower_mark_eV": -6.6, "upper_mark_eV": -0.3}, "Al 3p": {"electrons_per_atom": 2.2, "centre_eV": -3.09, "lower_mark_eV": -8.2, "upper_mark_eV": -0.9}, "Ge 4s": {"electrons_per_atom": 1.2, "centre_eV": -9.54, "lower_mark_eV": -10.6, "upper_mark_eV": -5.1}, "Ge 4p": {"electrons_per_atom": 3.1, "centre_eV": -3.35, "lower_mark_eV": -6.2, "upper_mark_eV": -1.6}}, "states_at_the_fermi_level_per_eV_per_atom": 0.39, "mean_states_per_eV_per_atom_in_ranges_from_the_fermi_level": {"−1.5 to 0 eV": 0.42, "−0.3 to 0 eV": 0.37, "0 to 0.3 eV": 0.43, "0 to 1.5 eV": 0.46}, "shares_at_the_fermi_level_percent": {"Y 4d": 63, "Al 3p": 22, "Ge 4p": 7, "Ge 4s": 2, "the rest": 7}, "states_at_the_fermi_level_per_eV_per_atom_of_its_element": {"Y 4d": 0.66, "Al 3p": 0.22, "Ge 4s": 0.024, "Ge 4p": 0.12}}, "ground_state": {"method": "r²SCAN", "program": "our DFT code", "energy_above_hull_meV_per_atom": 85, "magnetic_order": "none"}, "notes_on_the_results": {"notes": ["Within 1.5 eV of the Fermi level the density of states, per eV and atom and averaged over about 0.1 eV, is highest (0.61) at +1.20 eV. Within 1.5 eV of the Fermi level it is lowest (0.27) at +0.70 eV."]}, "run_times": {"this_property": ["Our DFT code, r²SCAN single point with density of states (16 atoms, 243 k-points, 1,445-point k-mesh for the density of states): 51 s on 16 vCPUs (AMD EPYC)."]}}